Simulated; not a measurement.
{"material": "Fm-3m ZrB₁₂(100) on Cmc2₁ Cs₂Se₃(010)", "family": "metals on semiconductors and insulators", "design": {"substrate": "Cs2Se3", "film": "ZrB12", "fit": 1}, "method": "One abrupt interface between two stoichiometric slabs in vacuum, at 0 K, with the film strained to the substrate. Indices are on the axes of each space group's standard setting. Each crystal was relaxed beforehand in r²SCAN+rVV10 in VASP. The learned potential PET-MAD ranked its faces and endings, and with D3 chose the arrangement, and but for magnetic metals and some other magnets set the film's thinning and inner displacements and each slab's far face, which DFT holds as they are. r²SCAN+rVV10 in our DFT code (PAW, 480 eV, dipole correction) relaxed up to 6 Å on each side of the interface, and the same atoms of each slab alone, for up to three pairs of endings. The values are those of the pair with the highest work of separation less the cost of its two cuts, which is the potential's less what the bare slabs gain in DFT. Band edges are those of the unstrained bulk crystals in HSE06, plus any spin–orbit shift from r²SCAN in VASP, lined up by the atoms' potentials in each slab's middle, and followed to the interface along any field there.", "check_against_measurements": {"summary": "The barriers were compared with published measurements on 249 pairs, whatever face was measured and with a pair's two barriers related by its measured gap, and were 0.45 eV off for electrons and 0.53 for holes (root mean square), with the largest misses on wide gaps. Their differences between two substrates under one metal beat predicting none, though for electrons only narrowly without the gaps of over 5 eV, but those between two metals on one substrate didn't: they were 0.44 eV off against 0.38, though 70% of those measured at 0.2 eV or more had the right sign. The works were compared with those of 62 pairs, mostly from liquid drops on ceramics or glass and then raised by 28% (the median by which the solid metals' calculated surface energies exceed their liquids' measured surface tensions), and were 0.76 J/m² too high on average, most of all on nitrides, SiC and diamond, and their differences were worse than predicting none (1.04 against 0.54 J/m²). The dipole is unchecked. Where two metals' barriers were calculated to differ by 0.65 eV or more, the measured difference was typically a third of that, so a ranking of metals is the calculation's, and may not hold in real contacts. The 25 electron barriers that were calculated at 0.6 eV or less, with 1.5 eV or more for holes, were 0.5 eV too low on average. About a fifth of the library was added after this comparison: most of its magnets, ordered alloys and semimetals, every crystal of over 24 atoms, and those with Pr, Nd or a noble gas. Eleven electron barriers with those metals, seven of them Cr's, were then 0.77 eV off, or 0.43 without Cr on BN, which was 2.2 eV too low. Three more were stopped unfinished.", "properties": {"electron barrier": {"bar": "missed, with an error in a change of substrate of 0.63 eV, against a bar of 0.40 and 1.31 for predicting no change", "least_change_taken_as_resolved": "0.65 eV"}, "hole barrier": {"bar": "missed, with an error in a change of substrate of 0.80 eV, against a bar of 0.40 and 1.71 for predicting no change", "least_change_taken_as_resolved": "0.8 eV"}}, "failed": {"a barrier's change between two metals on one substrate": "an error of 0.44 eV, against a bar of 0.40 and 0.38 for predicting no change", "work of separation": "an error in a change of 1.04 J/m², against a bar of 0.45 and 0.54 for predicting no change"}}, "known_limit": "Against measurements of liquid metals on crystals with a gap, this method's works of separation did worse than predicting no change. They are those of ideal, clean faces, and can be many times the measured ones, above all on diamond, SiC and nitrides.", "warnings": ["Nothing tests how far the two crystals would react in time, or whether this interface could be grown. Other faces, endings or oxygen contents can give very different values."], "caution": "Some of these results are doubtful; see the notes after them.", "substrate": {"formula": "Cs2Se3", "space_group": "Cmc2_1", "lattice_lengths_A": [7.955, 11.486, 8.168], "face": "(010)", "cells_in_the_ending": 1, "outer_planes_before_relaxing": "Cs₂, Se₂ at 1.1 Å, Se at 1.6 Å, Se at 2.4 Å", "on_the_relaxed_bare_face": "each element's outermost atom lies at a depth of 0.0 Å for Cs and 0.9 Å for Se", "hse06_gap_eV": 1.64, "r2scan_rvv10_gap_without_spin_orbit_coupling_eV": 1.02, "spin_orbit_coupling_included": true, "bare_ionisation_energy_eV": 3.49, "bare_electron_affinity_eV": 1.85}, "film": {"formula": "ZrB12", "space_group": "Fm-3m", "lattice_lengths_A": [7.388, 7.388, 7.388], "face": "(100)", "cells_in_the_ending": 1, "outer_planes_before_relaxing": "ZrB₄, B₄ at 1.3 Å, B₄ at 2.4 Å", "on_the_relaxed_bare_face": "each element's outermost atom lies at a depth of 0.0 Å for B and 0.4 Å for Zr", "note": "The lattice lengths are the unstrained crystal's, and the bare levels the strained film's.", "bare_work_function_eV": 4.19}, "fit": "5 cells of ZrB₁₂(100) on 2 of Cs₂Se₃(010), with [031] along [10-1], in 130.0 Å² and 275 atoms; the film is strained by −1.1% and −3.7% in the plane and +1.3% along its normal", "values": {"electron_barrier_eV": 0.29, "hole_barrier_eV": 1.35, "work_of_separation_J_per_m2": 0.74, "shortest_distance_across_A": 2.09, "interface_dipole_eV": 2.05}, "standard_errors": {"electron_barrier_eV": 0.2, "hole_barrier_eV": 0.2, "interface_dipole_eV": 0.2}, "definitions": {"electron_barrier_eV": "The substrate's conduction edge less the Fermi level.", "hole_barrier_eV": "The Fermi level less the substrate's valence edge.", "work_of_separation_J_per_m2": "The energy to part the interface into two relaxed slabs, with the film still strained.", "shortest_distance_across_A": "The shortest distance between an atom of the substrate and one of the film.", "interface_dipole_eV": "How far joining raises the film's levels against the substrate's, from where a common vacuum level puts them.", "standard_errors": "Rough allowances for tied endings, a field in a slab, charge in r²SCAN's bands or a semimetal's gap on the k-mesh. They aren't statistical, and leave out the method's own error."}, "search": ["the learned potential PET-MAD, with D3's dispersion, relaxed 32 placings of 2 pairs of endings, and has a work of separation of 0.77 J/m² for this one", "Cs₂Se₃ ends, before relaxing and in one cell of its face, in Cs₂, Se₂ at 1.1 Å, Se at 1.6 Å, Se at 2.4 Å", "ZrB₁₂ ends, before relaxing and in one cell of its face, in ZrB₄, B₄ at 1.3 Å, B₄ at 2.4 Å"], "other_endings": ["in the same DFT with ZrB₁₂ ending in B₄, B₄ at 1.2 Å, ZrB₄ at 2.4 Å, which ranks 0.14 J/m² behind: electron barrier 0.73 eV, hole barrier 0.90 eV, dipole +2.13 eV and work of separation 0.66 J/m², with a bare work function of 4.71 eV for ZrB₁₂ and B–Se nearest across (its joined cell's furthest atom, of Se, moved 2.34 Å; less sure, for a rearranged joined cell and the start of a reaction or of mixing)"], "bonding": "shortest distance across 2.09 Å (B–Se, the film's atom first); contacts within 1.17 times their covalent radii and 0.7 Å of both atoms' shortest: B–Se 1.5 per nm² at 2.09–2.10 Å, Zr–Se 1.5 per nm² at 2.80–2.82 Å, B–Cs 9.2 per nm² at 3.40–3.76 Å, Zr–Cs 1.5 per nm² at 3.64–3.83 Å", "structure": {"cell_A": [[7.955, 8.168, 0.0], [-7.955, 8.168, 0.0], [0.0, 0.0, 48.0]], "symbols": "Cs Cs Se Se Se Se Se Se Cs Cs Cs Cs Se Se Se Se Se Se Cs Cs Cs Cs Se Se Se Se Se Se Cs Cs Cs Cs Se Se Se Se Se Se Cs Cs Cs Cs Se Se Se Se Se Se Cs Cs Cs Cs Se Se Se Se Se Se Cs Cs Cs Cs Se Se Se Se Se Se Cs Cs Cs Cs Se Se Se Se Se Se Cs Cs B B B B B B B B Zr B B B B B B B B B B B B Zr B B B B B B B B B B B B Zr B B B B B B B B B B B B Zr B B B B B B B B B B B B Zr B B B B B B B B B B B B Zr B B B B B B B B B B B B Zr B B B B B B B B B B B B Zr B B B B B B B B B B B B Zr B B B B B B B B B B B B Zr B B B B B B B B B B B B Zr B B B B B B B B B B B B Zr B B B B B B B B B B B B Zr B B B B B B B B B B B B Zr B B B B B B B B B B B B Zr B B B B", "substrate_atoms": 80, "positions_from_the_learned_potential_A": [[-0.0, 16.19, 7.14], [-3.98, 10.66, 7.22], [2.09, 5.37, 8.07], [-2.09, 13.53, 8.07], [3.98, 6.75, 8.51], [-0.01, 10.84, 9.41], [-6.06, 9.47, 9.9], [-1.91, 9.47, 9.9], [0.0, 6.38, 10.82], [3.97, 4.15, 11.02], [-3.98, 8.19, 12.74], [0.0, 2.3, 12.99], [-1.88, 13.54, 13.8], [1.88, 5.37, 13.8], [-0.0, 14.92, 14.32], [-3.98, 10.83, 15.19], [-2.1, 9.46, 15.71], [-5.85, 9.46, 15.71], [3.98, 6.39, 16.52], [0.0, 4.11, 16.77], [0.0, 0.03, 18.48], [-3.98, 10.47, 18.73], [2.1, 5.37, 19.54], [-2.1, 13.54, 19.54], [3.98, 6.75, 20.07], [-0.0, 10.83, 20.93], [-6.08, 9.46, 21.46], [-1.88, 9.46, 21.46], [-0.0, 6.39, 22.27], [3.98, 4.11, 22.51], [-3.93, 8.33, 24.25], [0.03, 2.17, 24.45], [-1.84, 13.37, 25.21], [1.79, 5.37, 25.15], [-0.08, 14.87, 25.76], [-4.38, 10.83, 26.99], [-2.89, 9.81, 28.53], [-6.9, 8.34, 29.33], [3.91, 6.21, 27.86], [0.06, 3.71, 27.95], [-0.0, 8.02, 7.14], [3.97, 10.66, 7.22], [2.09, 13.54, 8.07], [-2.09, 5.36, 8.07], [-3.97, 6.75, 8.51], [-0.01, 2.67, 9.41], [1.9, 9.47, 9.9], [6.05, 9.47, 9.9], [0.0, 14.55, 10.82], [-3.98, 4.15, 11.02], [3.98, 8.19, 12.74], [0.0, 10.47, 12.99], [-1.88, 5.37, 13.8], [1.88, 13.54, 13.8], [-0.0, 6.75, 14.32], [3.98, 10.83, 15.19], [5.85, 9.46, 15.71], [2.1, 9.46, 15.71], [-3.98, 6.39, 16.52], [0.0, 12.28, 16.77], [0.0, 8.19, 18.48], [3.98, 10.47, 18.73], [2.1, 13.54, 19.54], [-2.1, 5.37, 19.54], [-3.98, 6.75, 20.07], [-0.0, 2.66, 20.93], [1.88, 9.46, 21.46], [6.08, 9.46, 21.46], [0.0, 14.56, 22.27], [-3.98, 4.11, 22.51], [4.08, 8.1, 24.15], [0.18, 10.35, 24.65], [-1.99, 5.29, 25.19], [1.92, 13.67, 25.26], [-0.12, 6.61, 25.84], [3.66, 10.41, 27.18], [5.7, 9.24, 27.12], [2.0, 9.23, 28.46], [-3.86, 6.36, 27.95], [-0.06, 12.28, 28.21], [-1.83, 9.41, 40.86], [0.13, 5.4, 40.86], [1.6, 8.68, 40.8], [-3.29, 6.13, 40.8], [-1.26, 8.23, 39.97], [-0.44, 6.59, 39.97], [0.42, 8.05, 39.78], [-2.12, 6.76, 39.78], [-2.44, 10.67, 38.32], [-0.34, 9.06, 38.56], [-1.36, 5.76, 38.55], [-2.44, 7.98, 38.55], [0.74, 6.83, 38.55], [-0.29, 6.27, 37.28], [-1.4, 8.54, 37.28], [-1.91, 6.86, 37.26], [0.22, 7.95, 37.26], [0.19, 5.26, 36.05], [-1.89, 9.56, 36.06], [-2.95, 6.33, 36.05], [1.25, 8.49, 36.05], [-0.85, 7.36, 34.62], [-3.56, 7.45, 34.77], [-3.02, 9.05, 34.75], [0.74, 9.64, 34.75], [-0.83, 10.18, 34.75], [-1.9, 9.57, 33.49], [0.21, 5.21, 33.57], [1.24, 8.48, 33.52], [-2.97, 6.32, 33.56], [-1.37, 8.46, 32.36], [-0.28, 6.22, 32.38], [0.28, 7.88, 32.32], [-1.9, 6.78, 32.39], [-2.48, 10.68, 31.18], [-0.44, 8.66, 30.93], [-1.33, 5.85, 31.02], [-2.1, 7.76, 30.94], [0.59, 6.78, 31.0], [2.94, 7.78, 40.86], [-3.05, 11.93, 40.86], [6.37, 7.05, 40.8], [1.48, 4.49, 40.8], [3.52, 6.59, 39.97], [4.33, 4.96, 39.97], [5.2, 6.42, 39.78], [2.65, 5.13, 39.78], [2.34, 9.04, 38.32], [4.44, 7.43, 38.56], [3.41, 4.12, 38.55], [2.33, 6.34, 38.55], [-2.44, 13.37, 38.55], [4.48, 4.64, 37.28], [3.37, 6.9, 37.28], [2.86, 5.23, 37.26], [4.99, 6.31, 37.26], [-2.99, 11.79, 36.05], [2.88, 7.92, 36.06], [1.83, 4.69, 36.05], [6.02, 6.85, 36.05], [3.93, 5.8, 34.57], [1.3, 5.79, 34.8], [1.81, 7.39, 34.77], [5.5, 7.97, 34.78], [3.94, 8.52, 34.76], [2.88, 7.96, 33.49], [-2.99, 11.79, 33.48], [6.03, 6.87, 33.55], [1.84, 4.67, 33.56], [3.33, 6.98, 32.23], [4.46, 4.71, 32.32], [5.0, 6.39, 32.35], [2.81, 5.28, 32.36], [2.39, 8.99, 31.19], [4.58, 7.38, 31.05], [3.42, 4.54, 30.91], [2.27, 6.18, 31.04], [5.21, 5.43, 30.89], [-3.43, 4.51, 40.86], [6.5, 8.67, 40.86], [0.01, 3.78, 40.8], [3.07, 9.39, 40.8], [-2.85, 3.32, 39.97], [5.92, 9.86, 39.97], [-1.17, 3.15, 39.78], [4.24, 10.03, 39.78], [-4.03, 5.77, 38.32], [-1.93, 4.16, 38.56], [5.0, 9.02, 38.55], [3.92, 11.24, 38.55], [-0.85, 1.93, 38.55], [6.07, 9.54, 37.28], [-3.0, 3.64, 37.28], [4.45, 10.13, 37.26], [-1.37, 3.05, 37.26], [6.56, 8.52, 36.05], [-3.48, 4.66, 36.06], [3.42, 9.59, 36.05], [-0.34, 3.59, 36.05], [-2.45, 2.52, 34.62], [2.82, 10.69, 34.75], [3.36, 12.28, 34.81], [-0.88, 4.66, 34.79], [-2.43, 5.22, 34.8], [-3.53, 4.67, 33.56], [6.58, 8.53, 33.53], [-0.33, 3.56, 33.53], [3.41, 9.62, 33.46], [-2.99, 3.64, 32.37], [6.04, 9.59, 32.36], [-1.37, 3.08, 32.33], [4.37, 10.14, 32.18], [-3.96, 5.76, 31.43], [-2.0, 4.04, 30.97], [5.15, 9.09, 30.99], [4.06, 11.47, 30.99], [-1.12, 2.03, 30.94], [1.35, 2.88, 40.86], [-4.64, 7.03, 40.86], [-3.18, 10.32, 40.8], [-0.11, 15.93, 40.8], [-6.03, 9.86, 39.97], [-5.21, 8.23, 39.97], [-4.35, 9.69, 39.78], [-6.9, 8.39, 39.78], [0.74, 4.14, 38.32], [-5.11, 10.69, 38.56], [-6.13, 7.39, 38.55], [0.74, 1.44, 38.55], [-4.03, 8.47, 38.55], [-5.06, 7.91, 37.28], [1.78, 2.0, 37.28], [-6.69, 8.5, 37.26], [-4.55, 9.58, 37.26], [-4.58, 6.89, 36.05], [1.29, 3.02, 36.06], [-7.72, 7.96, 36.05], [-3.52, 10.12, 36.05], [-5.63, 9.03, 35.0], [-0.27, 0.88, 34.78], [0.26, 2.47, 34.77], [-4.05, 11.17, 34.75], [2.34, 3.52, 34.77], [1.31, 2.98, 33.43], [-4.62, 6.9, 33.44], [-3.56, 10.11, 33.41], [-7.66, 7.98, 33.45], [1.74, 2.05, 32.0], [-5.05, 7.87, 32.05], [-4.47, 9.65, 32.02], [-6.71, 8.48, 32.14], [0.73, 4.18, 31.4], [-5.0, 11.07, 31.14], [-6.13, 7.2, 30.85], [0.52, 1.45, 30.86], [-3.67, 8.36, 31.18], [-0.24, 14.32, 40.86], [1.72, 10.3, 40.86], [-4.77, 5.42, 40.8], [-1.7, 11.03, 40.8], [0.33, 13.13, 39.97], [1.15, 11.49, 39.97], [2.02, 12.95, 39.78], [-0.53, 11.66, 39.78], [7.11, 7.41, 38.32], [1.25, 13.96, 38.56], [0.23, 10.66, 38.55], [-0.85, 12.88, 38.55], [2.34, 11.73, 38.55], [1.3, 11.17, 37.28], [0.19, 13.44, 37.28], [-0.32, 11.77, 37.26], [1.81, 12.85, 37.26], [1.78, 10.16, 36.05], [-0.3, 14.46, 36.06], [-1.35, 11.23, 36.05], [2.84, 13.39, 36.05], [0.77, 12.33, 35.0], [-1.86, 12.3, 34.75], [-1.31, 13.91, 34.75], [-5.65, 6.36, 34.79], [0.73, 15.02, 34.75], [-0.28, 14.47, 33.38], [1.77, 10.16, 33.39], [2.77, 13.37, 33.55], [-1.33, 11.24, 33.4], [0.18, 13.51, 31.98], [1.34, 11.08, 31.98], [1.73, 12.77, 32.35], [-0.43, 11.7, 32.0], [7.06, 7.52, 31.31], [1.61, 13.65, 30.87], [0.09, 10.26, 31.19], [-1.21, 13.0, 31.2], [2.42, 12.09, 30.89]], "relaxed_positions_A": [[-0.0, 16.19, 7.14], [-3.98, 10.66, 7.22], [2.09, 5.37, 8.07], [-2.09, 13.53, 8.07], [3.98, 6.75, 8.51], [-0.01, 10.84, 9.41], [-6.06, 9.47, 9.9], [-1.91, 9.47, 9.9], [0.0, 6.38, 10.82], [3.97, 4.15, 11.02], [-3.98, 8.19, 12.74], [0.0, 2.3, 12.99], [-1.88, 13.54, 13.8], [1.88, 5.37, 13.8], [0.0, 14.92, 14.32], [-3.98, 10.83, 15.19], [-2.1, 9.46, 15.71], [-5.85, 9.46, 15.71], [3.98, 6.39, 16.52], [0.0, 4.11, 16.77], [0.0, 0.03, 18.48], [-3.98, 10.47, 18.73], [2.1, 5.37, 19.54], [-2.1, 13.54, 19.54], [3.98, 6.75, 20.07], [0.0, 10.83, 20.93], [-6.08, 9.46, 21.46], [-1.88, 9.46, 21.46], [0.0, 6.39, 22.27], [3.98, 4.11, 22.51], [-3.91, 8.42, 24.17], [0.01, 2.16, 24.47], [-1.78, 13.35, 25.11], [1.72, 5.3, 25.22], [-0.09, 14.91, 25.7], [-4.47, 10.68, 27.02], [-2.55, 10.28, 28.41], [-6.9, 8.25, 29.34], [4.02, 5.93, 27.85], [-0.32, 3.74, 27.95], [-0.0, 8.02, 7.14], [3.97, 10.66, 7.22], [2.09, 13.54, 8.07], [-2.09, 5.36, 8.07], [-3.97, 6.75, 8.51], [-0.01, 2.67, 9.41], [1.9, 9.47, 9.9], [6.05, 9.47, 9.9], [0.0, 14.55, 10.82], [-3.98, 4.15, 11.02], [3.98, 8.19, 12.74], [0.0, 10.47, 12.99], [-1.88, 5.37, 13.8], [1.88, 13.54, 13.8], [0.0, 6.75, 14.32], [3.98, 10.83, 15.19], [5.85, 9.46, 15.71], [2.1, 9.46, 15.71], [-3.98, 6.39, 16.52], [0.0, 12.28, 16.77], [0.0, 8.19, 18.48], [3.98, 10.47, 18.73], [2.1, 13.54, 19.54], [-2.1, 5.37, 19.54], [-3.98, 6.75, 20.07], [0.0, 2.66, 20.93], [1.88, 9.46, 21.46], [6.08, 9.46, 21.46], [0.0, 14.56, 22.27], [-3.98, 4.11, 22.51], [3.99, 8.06, 24.23], [0.21, 10.35, 24.66], [-2.04, 5.42, 25.16], [1.98, 13.8, 25.21], [-0.13, 6.64, 25.84], [3.78, 10.3, 27.19], [5.76, 9.04, 27.09], [2.04, 9.07, 28.38], [-3.83, 7.06, 27.85], [0.33, 12.36, 28.05], [-1.87, 9.37, 40.91], [0.09, 5.35, 40.9], [1.56, 8.64, 40.84], [-3.33, 6.08, 40.84], [-1.29, 8.18, 40.01], [-0.48, 6.55, 40.01], [0.39, 8.01, 39.82], [-2.16, 6.72, 39.83], [-2.47, 10.63, 38.36], [-0.37, 9.01, 38.6], [-1.4, 5.71, 38.6], [-2.48, 7.93, 38.6], [0.71, 6.79, 38.6], [-0.33, 6.23, 37.32], [-1.44, 8.49, 37.32], [-1.95, 6.82, 37.3], [0.18, 7.9, 37.31], [0.16, 5.21, 36.1], [-1.93, 9.51, 36.1], [-2.98, 6.28, 36.09], [1.21, 8.44, 36.1], [-0.89, 7.28, 34.79], [-3.59, 7.4, 34.81], [-3.05, 9.01, 34.78], [0.72, 9.6, 34.78], [-0.85, 10.11, 34.79], [-1.91, 9.51, 33.53], [0.16, 5.19, 33.57], [1.2, 8.43, 33.53], [-3.0, 6.26, 33.61], [-1.41, 8.4, 32.38], [-0.34, 6.17, 32.33], [0.27, 7.88, 32.26], [-1.96, 6.74, 32.42], [-2.49, 10.64, 31.2], [-0.55, 8.77, 30.95], [-1.53, 5.78, 31.08], [-2.16, 7.7, 30.94], [0.8, 6.69, 31.18], [2.9, 7.74, 40.91], [-3.09, 11.89, 40.9], [6.33, 7.0, 40.84], [1.44, 4.45, 40.84], [3.48, 6.55, 40.01], [4.3, 4.91, 40.01], [5.16, 6.37, 39.82], [2.61, 5.08, 39.83], [2.3, 9.0, 38.36], [4.4, 7.38, 38.6], [3.38, 4.08, 38.6], [2.3, 6.3, 38.6], [-2.47, 13.32, 38.6], [4.45, 4.6, 37.32], [3.33, 6.86, 37.32], [2.82, 5.19, 37.3], [4.96, 6.27, 37.31], [-3.02, 11.75, 36.1], [2.85, 7.88, 36.1], [1.79, 4.65, 36.09], [5.99, 6.81, 36.1], [3.9, 5.74, 34.83], [1.24, 5.75, 34.83], [1.77, 7.35, 34.79], [5.44, 7.93, 34.84], [3.89, 8.49, 34.77], [2.84, 7.89, 33.49], [-3.01, 11.74, 33.48], [5.99, 6.83, 33.62], [1.81, 4.63, 33.6], [3.33, 6.92, 32.21], [4.47, 4.65, 32.29], [4.98, 6.34, 32.42], [2.82, 5.23, 32.43], [2.25, 8.91, 31.17], [4.64, 7.27, 31.06], [3.3, 4.44, 30.97], [2.35, 6.04, 31.03], [5.32, 5.47, 30.96], [-3.46, 4.47, 40.91], [6.46, 8.62, 40.9], [-0.03, 3.74, 40.84], [3.03, 9.35, 40.84], [-2.88, 3.28, 40.01], [5.89, 9.81, 40.01], [-1.2, 3.11, 39.82], [4.2, 9.98, 39.83], [-4.06, 5.73, 38.36], [-1.96, 4.11, 38.6], [4.97, 8.98, 38.6], [3.89, 11.2, 38.6], [-0.88, 1.89, 38.6], [6.04, 9.5, 37.32], [-3.03, 3.59, 37.32], [4.42, 10.09, 37.3], [-1.41, 3.0, 37.31], [6.52, 8.48, 36.1], [-3.52, 4.61, 36.1], [3.38, 9.55, 36.09], [-0.38, 3.54, 36.1], [-2.46, 2.49, 34.92], [2.81, 10.61, 34.77], [3.33, 12.21, 34.86], [-0.9, 4.61, 34.81], [-2.45, 5.16, 34.85], [-3.55, 4.57, 33.61], [6.51, 8.53, 33.59], [-0.38, 3.52, 33.52], [3.37, 9.56, 33.42], [-3.02, 3.49, 32.45], [5.94, 9.62, 32.46], [-1.37, 3.05, 32.22], [4.28, 10.05, 32.07], [-4.01, 5.73, 31.43], [-2.17, 4.11, 31.06], [5.2, 8.97, 31.04], [4.02, 11.47, 31.01], [-1.13, 1.77, 31.02], [1.31, 2.83, 40.91], [-4.68, 6.99, 40.9], [-3.21, 10.27, 40.84], [-0.15, 15.88, 40.84], [-6.07, 9.81, 40.01], [-5.25, 8.18, 40.01], [-4.38, 9.64, 39.82], [-6.93, 8.35, 39.83], [0.71, 4.09, 38.36], [-5.15, 10.65, 38.6], [-6.17, 7.34, 38.6], [0.71, 1.4, 38.6], [-4.06, 8.42, 38.6], [-5.1, 7.86, 37.32], [1.74, 1.96, 37.32], [-6.72, 8.45, 37.3], [-4.59, 9.54, 37.31], [-4.62, 6.84, 36.1], [1.26, 2.98, 36.1], [-7.75, 7.91, 36.09], [-3.56, 10.08, 36.1], [-5.68, 8.95, 34.99], [-0.31, 0.85, 34.83], [0.21, 2.44, 34.8], [-4.08, 11.13, 34.77], [2.3, 3.46, 34.8], [1.26, 2.94, 33.46], [-4.66, 6.85, 33.51], [-3.56, 10.07, 33.44], [-7.73, 7.94, 33.52], [1.71, 1.96, 32.08], [-5.08, 7.84, 32.15], [-4.48, 9.59, 32.05], [-6.76, 8.41, 32.22], [0.73, 4.13, 31.41], [-5.06, 10.99, 31.21], [-6.18, 7.15, 30.97], [0.51, 1.35, 30.92], [-3.71, 8.29, 31.24], [-0.28, 14.27, 40.91], [1.69, 10.25, 40.9], [-4.8, 5.37, 40.84], [-1.74, 10.98, 40.84], [0.3, 13.08, 40.01], [1.11, 11.45, 40.01], [1.98, 12.91, 39.82], [-0.57, 11.62, 39.83], [7.07, 7.36, 38.36], [1.22, 13.92, 38.6], [0.2, 10.61, 38.6], [-0.88, 12.83, 38.6], [2.3, 11.69, 38.6], [1.27, 11.13, 37.32], [0.15, 13.39, 37.32], [-0.36, 11.72, 37.3], [1.77, 12.8, 37.31], [1.75, 10.11, 36.1], [-0.34, 14.41, 36.1], [-1.39, 11.18, 36.09], [2.81, 13.34, 36.1], [0.71, 12.32, 35.01], [-1.92, 12.26, 34.79], [-1.36, 13.86, 34.8], [-5.68, 6.31, 34.83], [0.72, 14.99, 34.81], [-0.31, 14.43, 33.5], [1.74, 10.1, 33.42], [2.75, 13.31, 33.62], [-1.36, 11.18, 33.49], [0.16, 13.43, 32.18], [1.31, 11.05, 32.04], [1.7, 12.7, 32.45], [-0.44, 11.68, 32.13], [7.09, 7.4, 31.3], [1.49, 13.62, 31.0], [0.05, 10.31, 31.2], [-1.13, 12.97, 31.22], [2.36, 12.07, 30.97]], "largest_force_eV_per_A": 0.04}, "notes_on_the_results": {"warnings": ["The Fermi level has reached r²SCAN's own conduction band, whose carriers hold it back, so the barriers are less sure. The edges are read just behind the relaxed atoms.", "The joined cell has rearranged, moving an atom of Se in Cs₂Se₃ by 2.7 Å, and another search could end elsewhere.", "The crystals have begun to react or mix, and the values include that. These atoms have lost at least half of their shortest bonds to their own crystal, and are bonded to the other: 1 Se of Cs₂Se₃ (from Se to B)."]}, "run_times": ["structure search with the learned potential PET-MAD and D3 (275 atoms): 782 s on 16 vCPUs (Intel Xeon).", "r²SCAN+rVV10 potentials and edges of a bulk crystal in our DFT code (10 atoms): 11 s on 16 vCPUs (Intel Xeon).", "HSE06 band edges of a bulk crystal in our DFT code (10 atoms): 37 s on 16 vCPUs (Intel Xeon).", "r²SCAN+rVV10 relaxation of a slab in our DFT code, 6 runs (80 to 275 atoms): 123 to 3,780 s each on 16 vCPUs (AMD EPYC).", "r²SCAN+rVV10 single point of a slab in our DFT code, 2 runs (275 atoms): 387 to 543 s each on 60 vCPUs (AMD EPYC).", "r²SCAN+rVV10 single point of a slab in our DFT code, 3 runs (80 to 195 atoms): 160 to 230 s each on 16 vCPUs (AMD EPYC)."]}